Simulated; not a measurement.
{"film": "amorphous Ga–Zn oxide (Ga:Zn = 2:1)", "defect": "an added H₂ molecule", "series": "H₂ molecules in amorphous Ga–Zn oxide (Ga:Zn = 2:1), from site to site", "method": "Plane-wave PAW DFT in our DFT code, at the one k-point (¼, ¼, ¼) and at the film's own fixed lattice. r²SCAN found the structures, with the middle of a smooth cutoff at 330 eV in the searches and then at 540 eV. HSE06, DD-PBE0 and HISS are single points at those structures, at 510 eV. DD-PBE0 has 1/ε∞ = 0.313 of exact exchange, by the film's calculated ε∞, and HISS is a double range-separated hybrid. An even number of electrons was relaxed without spin, and then tested for a lower magnetic state in r²SCAN, but in the hybrids only at saddles with a narrow gap. \"HSE06, relaxed\" is no single point, but has each structure converged again in HSE06. At each charge DFT relaxed starting structures about the site, and for a full shell that stayed there a learned potential proposed more. The lowest form at the site was taken, which needn't be the lowest in the cell. Where hops were searched, it then settled, step by step, into any lower minimum that it reaches with its electrons kept, either over less than 0.2 eV or, if that minimum is no hop away, by a way no higher than its lowest hop. Values are for the settled form unless they say otherwise. Only intact H₂ was searched, and a split pair may lie lower. Its turning is treated as a harmonic vibration, which is crude in a wide void. A hop moves an O or H by over 1.5 Å to another site, or changes what an H is bonded to. It keeps any trapped electrons at every minimum and saddle on its way, and in r²SCAN has a barrier back of at least 0.15 eV. Its barrier is r²SCAN's highest saddle over the start, with no zero-point energy or correction for images. Where it has several, those within 0.1 eV of that one were tested too, and some lower ones, as where its prefactor is large. Its rate adds the waiting time over any of them that lengthens the wait by a quarter or more in some method. An untested one may still be the slowest. A rate is along that one way, and counts no time in any minimum but the start. A hop's end may fall further. A single hop may be undone, so these aren't the activation energies of diffusion. Climbing-image nudged elastic bands (NEBs) ran towards the likeliest neighbouring minima. A saddle was sought at each hump, and any that converged was relaxed down both sides, until saddles, or NEBs with no hump, joined the two ends, or a few rounds had run. The lowest hops found are given, with each sort of end in turn. Rates are from harmonic transition-state theory with quantum modes and no thermal expansion, times Skodje and Truhlar's tunnelling factor for a parabolic barrier. A prefactor is one saddle's rate divided by exp(−barrier/kT), so it includes the zero-point energy, which the barrier leaves out. Every method's rate has r²SCAN's prefactor, in which any other mode within 15 cm⁻¹ of zero counts as 15. The modes are the whole cell's, at the lower cutoff. Structures and charges are r²SCAN's. In, Ga and Zn count as bonded to O within 2.65, 2.35 and 2.5 Å, and to H within 2.45, 2.2 and 2.25. A bond to O is broken or made if it passes that by 0.15 Å on both sides. Coordinates are in Å from the O, the vacant site, the H or the middle of two H.", "film's_making": "The film is modelled by 8 cubic, periodic and stoichiometric cells of 168 atoms, with no surface and no hydrogen of their own. A learned potential cooled each from a melt, at 10 K/ps from 1,900 to 700 K, at no pressure. r²SCAN relaxed the cells to zero pressure, though a cube keeps a shear stress of about 1 GPa, and aged them: it put a vacancy (neutral, and +2) or a proton at each O, or a hydride beside each metal atom, relaxed, undid that and relaxed again, and kept any form that was over 0.04 eV lower with no O–O or metal–metal bond. A wider search can still find lower ones. A sputtered or ALD film isn't made so, and its structure may differ.", "known_errors": "At 34 sites r²SCAN's search was repeated with twice the effort and another seed. Of their 50 lowest barriers, 37 stayed within 0.05 eV. The rest moved by a median of 24%, and three several-fold, mostly as the defect began in another form. At the full cutoff and with opposite finite differences, 12 hops' r²SCAN prefactors moved by 0.08 of a decade (root mean square; 20%), but the harmonic approximation itself wasn't tested. Converged again in cells eight times as large, in r²SCAN at the lower cutoff, 61 barriers moved by 0.10 eV (root mean square; 12% of their mean), and most where the defect rearranges the film widely. Nine more had saddles whose filled level lay over r²SCAN's conduction edge or within 0.3 eV of it, and at least four of those ionised. Even with their electrons kept at the defect, the nine fell by 25% on average (17% in HSE06 at those structures), and two by over 75%. At the same structures, 31 r²SCAN barriers differed in VASP by 0.05 eV (root mean square; 6%). Against the RPA at the same structures, 36 barriers of defects with H were on average 12% lower in r²SCAN, and 7 to 8% in HSE06 and DD-PBE0, while HISS's scattered by 12%. For 24 of bare vacancies, the root mean square difference was 5% in HSE06 and DD-PBE0, 10% in r²SCAN and 14% in HISS.", "lab_check": "We found no measured barrier or rate that is known to be this defect's, so these values are unchecked. Models of films' anneals and transistors' drift that were built on like calculations have missed their tests against measurements.", "cell": {"atoms": "Ga48 Zn24 O96", "side_Å": 12.77, "film's_density_g/cm³": 5.08}, "site": "cell 2, site 85, an O that was chosen beside its cell's widest void", "charges": [{"charge": "0", "start": {"hydrogen_is": "H₂", "hydrogen": [{"nearest_O_Å": 2.307, "other_H_Å": 0.746, "Bader_charge_e": 0.0}, {"nearest_O_Å": 2.352, "other_H_Å": 0.746, "Bader_charge_e": -0.01}]}, "search": "33 relaxations at neighbouring places, 38 NEBs and 59 saddles", "hops": [{"hop": "H₂ moves to another place", "saddles_on_the_way": 1, "H_moves_Å": [3.72, 3.98], "film's_change": {"furthest_move": "Zn by 0.22 Å"}, "saddle": {"its_unstable_mode_moves_most": "H", "hydrogen": [{"nearest_O_Å": 2.089, "other_H_Å": 0.747, "Bader_charge_e": 0.04}, {"nearest_O_Å": 2.27, "its_metals": "Zn at 2.16 Å (4 O)", "other_H_Å": 0.747, "Bader_charge_e": -0.05}], "atoms_within_3.5_Å_of_the_moving_H_xyz": "H 0.00 0.00 0.00; H -0.66 -0.20 -0.28; Zn -0.48 -0.32 2.08; O 0.75 -1.70 1.30; O 0.53 0.44 -2.45; Zn -0.93 1.59 -1.86; O 0.86 0.90 2.43; O -2.44 0.40 -1.20; Zn 2.22 0.49 -1.72; O -1.32 2.54 -0.16; O -2.28 0.40 1.82; Ga -2.69 1.38 0.33; Ga 2.55 -1.53 1.01; Zn 1.27 2.46 1.63; O 3.12 -0.71 -0.55", "imaginary_wavenumber_cm⁻¹": 225}, "end": {"hydrogen_is": "H₂", "hydrogen": [{"nearest_O_Å": 2.385, "other_H_Å": 0.752, "Bader_charge_e": 0.04}, {"nearest_O_Å": 2.487, "its_metals": "Zn at 2.19 Å (3 O)", "other_H_Å": 0.752, "Bader_charge_e": -0.05}]}, "end_over_the_start_eV": {"r²SCAN": 0.17, "HSE06": 0.19, "DD-PBE0": 0.2, "HISS": 0.22, "HSE06, relaxed": 0.19}, "barrier_eV": {"r²SCAN": 0.33, "HSE06": 0.33, "DD-PBE0": 0.32, "HISS": 0.32, "HSE06, relaxed": 0.33}, "barrier's_range_across_methods": {"eV": 0.02, "percent_of_their_mean": 5}, "zero-point_change_eV": 0.01, "rates": {"100 °C": {"prefactor_THz": 2.5, "log10_of_the_rate_per_second": {"r²SCAN": 7.9, "HSE06": 8.0, "DD-PBE0": 8.1, "HISS": 8.1, "HSE06, relaxed": 7.9}, "range_in_decades": 0.2, "H's_rate_over_D's": 1.3}, "250 °C": {"prefactor_THz": 2.8, "log10_of_the_rate_per_second": {"r²SCAN": 9.2, "HSE06": 9.3, "DD-PBE0": 9.3, "HISS": 9.4, "HSE06, relaxed": 9.2}, "range_in_decades": 0.2, "H's_rate_over_D's": 1.3}, "400 °C": {"prefactor_THz": 2.9, "log10_of_the_rate_per_second": {"r²SCAN": 10.0, "HSE06": 10.0, "DD-PBE0": 10.1, "HISS": 10.1, "HSE06, relaxed": 10.0}, "range_in_decades": 0.1, "H's_rate_over_D's": 1.3}}}, {"hop": "H₂ moves to another place", "saddles_on_the_way": 1, "H_moves_Å": [5.24, 4.35], "film's_change": {"furthest_move": "O by 0.14 Å"}, "saddle": {"its_unstable_mode_moves_most": "H", "hydrogen": [{"nearest_O_Å": 2.21, "other_H_Å": 0.748, "Bader_charge_e": -0.11}, {"nearest_O_Å": 1.861, "other_H_Å": 0.748, "Bader_charge_e": 0.08}], "atoms_within_3.5_Å_of_the_moving_H_xyz": "H 0.00 0.00 0.00; H -0.09 0.01 0.74; O -0.79 -1.26 -1.63; O -0.08 1.98 -1.27; Ga -0.59 0.50 -2.23; Zn 0.31 -2.41 -0.32; O 0.15 -0.03 2.59; Zn 1.61 2.08 -0.53; O 2.54 0.96 0.69; O -0.10 -2.53 1.53; Ga 1.95 0.12 2.24; Zn -2.67 -1.71 -1.30; Ga -0.84 -1.57 2.97; O 2.31 -2.43 -0.92", "imaginary_wavenumber_cm⁻¹": 233}, "end": {"hydrogen_is": "H₂", "hydrogen": [{"nearest_O_Å": 2.248, "other_H_Å": 0.746, "Bader_charge_e": -0.02}, {"nearest_O_Å": 2.223, "other_H_Å": 0.746, "Bader_charge_e": 0.0}]}, "end_over_the_start_eV": {"r²SCAN": 0.09, "HSE06": 0.1, "DD-PBE0": 0.1, "HISS": 0.1, "HSE06, relaxed": 0.1}, "barrier_eV": {"r²SCAN": 0.51, "HSE06": 0.52, "DD-PBE0": 0.53, "HISS": 0.55, "HSE06, relaxed": 0.52}, "barrier's_range_across_methods": {"eV": 0.04, "percent_of_their_mean": 7}, "zero-point_change_eV": 0.01, "rates": {"100 °C": {"prefactor_THz": 2.8, "log10_of_the_rate_per_second": {"r²SCAN": 5.5, "HSE06": 5.5, "DD-PBE0": 5.3, "HISS": 5.0, "HSE06, relaxed": 5.5}, "range_in_decades": 0.5, "H's_rate_over_D's": 1.3}, "250 °C": {"prefactor_THz": 2.9, "log10_of_the_rate_per_second": {"r²SCAN": 7.5, "HSE06": 7.5, "DD-PBE0": 7.4, "HISS": 7.2, "HSE06, relaxed": 7.5}, "range_in_decades": 0.3, "H's_rate_over_D's": 1.3}, "400 °C": {"prefactor_THz": 3.0, "log10_of_the_rate_per_second": {"r²SCAN": 8.6, "HSE06": 8.6, "DD-PBE0": 8.5, "HISS": 8.4, "HSE06, relaxed": 8.6}, "range_in_decades": 0.3, "H's_rate_over_D's": 1.4}}}, {"hop": "from H₂ to one H on metal and a hydroxyl", "saddles_on_the_way": 1, "H_moves_Å": [1.25, 1.05], "film's_change": {"furthest_move": "Ga by 1.02 Å", "move_over_0.5_Å": "1 Ga and 1 O", "bonds_broken": "2 Ga–O and 1 Zn–O", "bonds_made": "1 Ga–O"}, "saddle": {"its_unstable_mode_moves_most": "H", "hydrogen": [{"nearest_O_Å": 1.135, "next_O_Å": 2.68, "between_those_O_Å": 3.02, "nearest_O's_metals": "Ga at 1.89 Å (4 O), Ga at 1.98 Å (4 O), Zn at 2.15 Å (4 O)", "other_H_Å": 1.106, "Bader_charge_e": 0.49}, {"nearest_O_Å": 2.231, "its_metals": "Zn at 1.70 Å (4 O)", "other_H_Å": 1.106, "Bader_charge_e": -0.44}], "atoms_within_3.5_Å_of_the_moving_H_xyz": "H 0.00 0.00 0.00; H 0.73 -0.53 0.64; O -0.68 0.71 -0.56; Ga -0.98 1.91 0.99; Zn 1.26 0.01 2.17; Zn 0.85 2.03 -1.30; Ga -1.38 0.01 -2.17; O -0.56 0.94 2.45; O 2.20 0.74 -1.77; O 0.37 2.98 0.34; O -1.74 -1.71 -1.81; O 0.04 -0.08 -3.41; Ga 1.77 -0.68 -2.86; Zn -0.27 -2.91 -1.88", "imaginary_wavenumber_cm⁻¹": 277}, "end": {"hydrogen_is": "one H on metal and a hydroxyl", "hydrogen": [{"nearest_O_Å": 0.989, "next_O_Å": 2.82, "between_those_O_Å": 3.25, "nearest_O's_metals": "Ga at 1.86 Å (4 O), Zn at 2.00 Å (4 O)", "other_H_Å": 1.574, "Bader_charge_e": 0.59}, {"nearest_O_Å": 2.529, "its_metals": "Zn at 1.60 Å (4 O)", "other_H_Å": 1.574, "Bader_charge_e": -0.44}]}, "end_over_the_start_eV": {"r²SCAN": 0.65, "HSE06": 0.68, "DD-PBE0": 0.71, "HISS": 0.78, "HSE06, relaxed": 0.67}, "barrier's_range_across_methods": {"eV": 0.22, "percent_of_their_mean": 22}, "zero-point_change_eV": -0.05, "rates": {"100 °C": {"prefactor_THz": 23.0, "log10_of_the_rate_per_second": {"r²SCAN": 0.8, "HSE06": 0.2, "DD-PBE0": -0.5, "HISS": -2.2, "HSE06, relaxed": 0.3}, "range_in_decades": 3.0, "H's_rate_over_D's": 1.9}, "250 °C": {"prefactor_THz": 12.0, "log10_of_the_rate_per_second": {"r²SCAN": 4.1, "HSE06": 3.7, "DD-PBE0": 3.2, "HISS": 2.0, "HSE06, relaxed": 3.7}, "range_in_decades": 2.1, "H's_rate_over_D's": 1.8}, "400 °C": {"prefactor_THz": 7.9, "log10_of_the_rate_per_second": {"r²SCAN": 5.9, "HSE06": 5.6, "DD-PBE0": 5.2, "HISS": 4.3, "HSE06, relaxed": 5.6}, "range_in_decades": 1.6, "H's_rate_over_D's": 1.7}}}]}], "note_on_the_runs": "A run of rough relaxations has up to four, with the time of all and the steps of the longest.", "run_times": ["rough r²SCAN relaxations of a search, in our DFT code, 9 runs (170 atoms): 184 to 982 s each on 4 vCPUs (AMD EPYC, Intel Xeon).", "rough r²SCAN bands, with their saddles and descents, in our DFT code, 38 runs (170 atoms): 474 to 12,950 s each on 4 vCPUs (AMD EPYC, Intel Xeon).", "r²SCAN saddle search and single point, in our DFT code, 3 runs (170 atoms): 264 to 444 s each on 8 vCPUs (AMD EPYC 9755, Intel Xeon).", "single points in HSE06, DD-PBE0, HISS, with the search for lower states, in our DFT code, 6 runs (170 atoms): 37 to 44 s each on one H100.", "HSE06 saddle search and single point, in our DFT code, 3 runs (170 atoms): 28 to 29 s each on one H100.", "r²SCAN relaxation and single point, in our DFT code, 3 runs (170 atoms): 214 to 276 s each on 8 vCPUs (AMD EPYC, Intel Xeon).", "HSE06 relaxation and single point, in our DFT code, 3 runs (170 atoms): 22 to 25 s each on one H100.", "the whole cell's rough r²SCAN force constants, by finite differences, in our DFT code, 4 runs (170 atoms): 163 to 192 s each on one H100."]}